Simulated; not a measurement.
{"reaction": "SiH3Br + H2 → SiH4 + HBr", "what": "Hydrogenolysis in the gas: one H of H2 takes the place of Br on Si, and that leaves with the other.", "about": "One reaction of two uncharged molecules in the gas. The first is a precursor for atomic layer or chemical vapour deposition, a fragment of one or the product of its earlier exchanges, and the other a co-reactant, etchant, by-product or radical that it may meet. Such reactions run where doses overlap, and are only analogues of those on a surface. The reaction was listed by rule, so the same pair may react faster in another way, and its molecules may never have been made. Each is taken as a monomer, though some, such as BH3 and many of Al's, dimerise. Formulas show which atoms are joined, and no multiple bonds.", "method": {"program": "PySCF 2.15.1, in Gaussian basis sets with density fitting. Elements beyond Kr have scalar-relativistic core potentials, and lighter ones no relativity.", "search": "The learned potential OrbMol-v2 searched each molecule's shapes, conformers and spins. It sought the path from random guesses with the bonds half made, and by drawing the free molecules together, and followed each saddle down on both sides. Isomers of one complex are taken to interconvert freely.", "structures": "The lowest few forms of each molecule and the lowest path's saddles were relaxed in ωB97X-D3(BJ), in def2-TZVP with def2-SVP on C and H. So were that path's intermediates, and the reactants' complex and the deepest one where the potential binds them by over 34 kJ/mol, in one whole spin. That functional also gave the harmonic vibrations (by finite differences), the dipoles, the Mayer bond orders and the Hirshfeld charges, whose free atoms are spherical, spin-restricted Hartree–Fock ones.", "energies": "Single points on those structures in def2-TZVPD, with no counterpoise correction. ωB97M-V is the main method, and each molecule has the spin that is lowest in it. Open shells are unrestricted, and so is a singlet saddle, pair's complex or molecule with a partly filled d shell, where ωB97X-D3(BJ) finds that lower. Those states were tested for stability only in that functional, from which the others start. The d⁰ molecules of Cr, Ru and Os were tested too, unless a doubt says otherwise, but are taken as open shells only where all four functionals prefer that by 8 kJ/mol or more, since exact exchange favours it. Other singlet molecules are restricted and untested. r²SCAN has no exact exchange, and usually puts barriers too low. Spin–orbit coupling is left out, but for the levels of free O, OH and halogen atoms, which are from separate first-order PBE0 runs in our DFT code.", "CCSD(T)": "On restricted Hartree–Fock orbitals with a frozen core, in def2-TZVPP, plus MP2's change on going to def2-QZVPP. It isn't extrapolated to a complete basis. Transition metals' outer s and p shells, and the d shells of Ga to Br and In to I, are correlated in these valence bases with no counterpoise correction, which overbinds their saddles and complexes (by up to 26 kJ/mol, or 39%, in a few tests in MP2).", "thermal_terms": "Ideal gases at 1 bar, of rigid rotors with unscaled harmonic vibrations, each in one conformer. The entropy of modes under about 100 cm⁻¹ is damped by Grimme's formula. All the methods share these terms.", "rates": "Transition-state theory from the free reactants over each saddle, with Eckart's tunnelling. That is in series with their meeting, as hard spheres 5 Å across, and with the products' parting, by detailed balance with such a meeting (or for a single product, with its falling apart at kT/h). They're forward rates, in the limit of high pressure, with any complex in a steady state. An error of 10 kJ/mol changes one eightfold at 300 °C. The shared entropies' error can be tenfold too, and isn't in the spread."}, "known_errors": ["Against measurements on small molecules, ωB97M-V missed three of our five marks. Its reaction enthalpies are off by 7 kJ/mol on average (8%) in 27 cases with no transition metal, which passed, and by 20 (24%) in 14 with one, which missed. Its 16 rates of abstraction are off threefold on average, which passed. Its 12 other rates are off twentyfold, and their changes between like cases by 106%, which missed. The worst are its only two of transition metals: Ti(NMe2)4 with NH3 is ten million times too slow, for no known reason, and Fe(CO)4 with H2, which changes spin, 20,000 times too fast. Its 20 activation energies are off by 7 kJ/mol (42%), which missed. In that order CCSD(T), which lacks that Ti case, is off by 6%, 16%, elevenfold, eightfold and 21%. Four more cases have no calculated rate. Nearly all the rates are of silanes and germanes, and none is of Mo, W, Ru, Rh or Ir, nor of an exchange between centres, a silylation, an addition to an oxo or a transfer of O.", "In 47 random cases with a rate, most of them small, a separate search from other random starts gave one over ten times higher in 1 (2%), by 300,000 times, and over ten times lower in 2.", "DFT refines only the potential's lowest saddle for a stage, unless that fails. "], "molecules": {"SiH3Br": {"spin": "singlet", "reacting_bonds": ["Si–Br 2.21 Å, order 1.13"], "charges_e": ["Si +0.31"], "dipole_D": 1.37, "symmetry_number": 3}, "H2": {"spin": "singlet", "reacting_bonds": ["H–H 0.76 Å, order 1.00"], "dipole_D": 0.0, "symmetry_number": 2}, "SiH4": {"spin": "singlet", "reacting_bonds": ["Si–H 1.48 Å, order 0.96"], "charges_e": ["Si +0.29"], "dipole_D": 0.0, "symmetry_number": 12}, "HBr": {"spin": "singlet", "reacting_bonds": ["H–Br 1.42 Å, order 0.99"], "dipole_D": 0.95, "symmetry_number": 1}}, "reaction_enthalpy_at_298_K_kJ_mol": {"ωB97M-V": 71.2, "PW6B95-D3(BJ)": 73.3, "PBE0-D3(BJ)": 71.9, "r²SCAN-D4": 75.6, "CCSD(T)": 70.5, "range": "5.1 kJ/mol, 7% of their mean size", "signs": "agree"}, "of_which_zero_point_kJ_mol": 4.0, "reaction_entropy_at_298_K_J_mol_K": 10.3, "ωB97M-V_reaction_free_energy_at_1_bar_kJ_mol": {"100 °C": 67.4, "200 °C": 66.7, "300 °C": 66.3, "400 °C": 66.0}, "paths": [{"whole_spin": "singlet", "tries": 192, "path": "The lowest found. A lower one may exist.", "stages": [{"saddle_between": "the reactants' complex and the products' complex, by descents in DFT", "imaginary_mode_cm-1": "848i", "enthalpy_over_the_free_reactants_at_298_K_kJ_mol": {"ωB97M-V": 223.0, "PW6B95-D3(BJ)": 216.0, "PBE0-D3(BJ)": 204.8, "r²SCAN-D4": 206.9, "CCSD(T)": 229.8, "range": "25.0 kJ/mol, 12% of their mean size", "signs": "agree"}, "of_which_zero_point_kJ_mol": 10.3, "entropy_at_298_K_J_mol_K": -104.0, "parting": ["Si–Br 2.68 Å, order 0.55", "H–H 0.89 Å, order 0.48"], "forming": ["Si–H 1.71 Å, order 0.39", "H–Br 1.90 Å, order 0.25"], "other_bonds_between_the_two": ["Si–H 1.81 Å, order 0.24"], "charge_on_the_first_reactants_atoms_e": -0.12, "structure_Å": "Si 0.00 0.00 0.00; H 1.48 -0.22 -0.04; H -0.43 0.08 -1.40; H -0.53 -0.99 0.95; Br -2.23 1.38 0.54; H -0.35 1.62 0.72; H 0.53 1.47 0.69"}]}], "rates": {"°C": [100, 200, 300, 400], "log10_rate_constant_cm3_per_molecule_and_s": {"ωB97M-V": [-42.8, -36.2, -31.8, -28.7], "PW6B95-D3(BJ)": [-41.9, -35.4, -31.2, -28.2], "PBE0-D3(BJ)": [-40.3, -34.2, -30.2, -27.3], "r²SCAN-D4": [-40.6, -34.4, -30.4, -27.5], "CCSD(T)": [-43.8, -36.9, -32.4, -29.3], "range": [3.5, 2.7, 2.2, 2.0]}, "ωB97M-V_log10_chance_per_collision": [-34.0, -27.4, -23.1, -20.1], "ωB97M-V_limited_at_300_°C_by": "a saddle", "ωB97M-V_tunnelling_factor_at_the_highest_saddle": [1.6, 1.3, 1.2, 1.2]}, "run_times": ["search over shapes, conformers and spins, with the learned potential OrbMol-v2, 4 runs (2 to 5 atoms): 12 to 15 s each on 4 vCPUs (AMD EPYC, Intel Xeon).", "ωB97X-D3(BJ) relaxations and vibrations, and single points in four functionals, in PySCF, 4 runs (2 to 5 atoms): 8 to 60 s each on 4 vCPUs (AMD EPYC).", "search for a reaction's path, with the learned potential OrbMol-v2, 2 runs (7 atoms): 90 to 95 s each on 16 vCPUs (AMD EPYC, Intel Xeon).", "ωB97X-D3(BJ) saddle search and vibrations, and single points in four functionals, in PySCF (7 atoms): 219 s on 4 vCPUs (AMD EPYC).", "CCSD(T) in a triple-zeta basis, and MP2 in that and a quadruple-zeta one, in PySCF, 5 runs (2 to 7 atoms): 4 to 105 s each on 4 vCPUs (AMD EPYC)."]}